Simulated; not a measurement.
{"material": "I4/mmm TiGa₃(112) on P4₂/mnm MgH₂(100)", "family": "metals on semiconductors and insulators", "design": {"substrate": "MgH2", "film": "TiGa3", "fit": 1}, "method": "One abrupt interface between two stoichiometric slabs in vacuum, at 0 K, with the film strained to the substrate. Indices are on the axes of each space group's standard setting. Each crystal was relaxed beforehand in r²SCAN+rVV10 in VASP. The learned potential PET-MAD ranked its faces and endings, and with D3 chose the arrangement, and but for magnetic metals and some other magnets set the film's thinning and inner displacements and each slab's far face, which DFT holds as they are. r²SCAN+rVV10 in our DFT code (PAW, 480 eV, dipole correction) relaxed up to 6 Å on each side of the interface, and the same atoms of each slab alone, for up to three pairs of endings. The values are those of the pair with the highest work of separation less the cost of its two cuts, which is the potential's less what the bare slabs gain in DFT. Band edges are those of the unstrained bulk crystals in HSE06, plus any spin–orbit shift from r²SCAN in VASP, lined up by the atoms' potentials in each slab's middle, and followed to the interface along any field there.", "check_against_measurements": {"summary": "The barriers were compared with published measurements on 249 pairs, whatever face was measured and with a pair's two barriers related by its measured gap, and were 0.45 eV off for electrons and 0.53 for holes (root mean square), with the largest misses on wide gaps. Their differences between two substrates under one metal beat predicting none, though for electrons only narrowly without the gaps of over 5 eV, but those between two metals on one substrate didn't: they were 0.44 eV off against 0.38, though 70% of those measured at 0.2 eV or more had the right sign. The works were compared with those of 62 pairs, mostly from liquid drops on ceramics or glass and then raised by 28% (the median by which the solid metals' calculated surface energies exceed their liquids' measured surface tensions), and were 0.76 J/m² too high on average, most of all on nitrides, SiC and diamond, and their differences were worse than predicting none (1.04 against 0.54 J/m²). The dipole is unchecked. Where two metals' barriers were calculated to differ by 0.65 eV or more, the measured difference was typically a third of that, so a ranking of metals is the calculation's, and may not hold in real contacts. The 25 electron barriers that were calculated at 0.6 eV or less, with 1.5 eV or more for holes, were 0.5 eV too low on average. About a fifth of the library was added after this comparison: most of its magnets, ordered alloys and semimetals, every crystal of over 24 atoms, and those with Pr, Nd or a noble gas. Eleven electron barriers with those metals, seven of them Cr's, were then 0.77 eV off, or 0.43 without Cr on BN, which was 2.2 eV too low. Three more were stopped unfinished.", "properties": {"electron barrier": {"bar": "missed, with an error in a change of substrate of 0.63 eV, against a bar of 0.40 and 1.31 for predicting no change", "least_change_taken_as_resolved": "0.65 eV"}, "hole barrier": {"bar": "missed, with an error in a change of substrate of 0.80 eV, against a bar of 0.40 and 1.71 for predicting no change", "least_change_taken_as_resolved": "0.8 eV"}}, "failed": {"a barrier's change between two metals on one substrate": "an error of 0.44 eV, against a bar of 0.40 and 0.38 for predicting no change", "work of separation": "an error in a change of 1.04 J/m², against a bar of 0.45 and 0.54 for predicting no change"}}, "known_limit": "Against measurements of liquid metals on crystals with a gap, this method's works of separation did worse than predicting no change. They are those of ideal, clean faces, and can be many times the measured ones, above all on diamond, SiC and nitrides.", "warnings": ["Nothing tests how far the two crystals would react in time, or whether this interface could be grown. Other faces, endings or oxygen contents can give very different values."], "caution": "Some of these results are doubtful; see the notes after them.", "substrate": {"formula": "MgH2", "space_group": "P4_2/mnm", "lattice_lengths_A": [4.468, 4.468, 2.988], "face": "(100)", "cells_in_the_ending": 1, "outer_planes_before_relaxing": "H, Mg at 0.9 Å, H at 1.7 Å, H at 2.2 Å", "on_the_relaxed_bare_face": "each element's outermost atom lies at a depth of 0.0 Å for H and 1.0 Å for Mg", "hse06_gap_eV": 4.88, "r2scan_rvv10_gap_without_spin_orbit_coupling_eV": 4.37, "spin_orbit_coupling_included": false, "bare_ionisation_energy_eV": 7.32, "bare_electron_affinity_eV": 2.44}, "film": {"formula": "TiGa3", "space_group": "I4/mmm", "lattice_lengths_A": [3.751, 3.751, 8.709], "face": "(112)", "cells_in_the_ending": 1, "outer_planes_before_relaxing": "TiGa₃, TiGa₃ at 2.3 Å", "on_the_relaxed_bare_face": "each element's outermost atom lies at a depth of 0.0 Å for Ga and 0.3 Å for Ti", "note": "The lattice lengths are the unstrained crystal's, and the bare levels the strained film's.", "bare_work_function_eV": 4.17}, "fit": "3 cells of TiGa₃(112) on 6 of MgH₂(100), with [1-10] along [01-1], in 80.1 Å² and 234 atoms; the film is strained by +2.6% and −3.8% in the plane and +0.7% along its normal", "values": {"electron_barrier_eV": 1.22, "hole_barrier_eV": 3.66, "work_of_separation_J_per_m2": 1.15, "shortest_distance_across_A": 1.76, "interface_dipole_eV": 0.5}, "standard_errors": {}, "definitions": {"electron_barrier_eV": "The substrate's conduction edge less the Fermi level.", "hole_barrier_eV": "The Fermi level less the substrate's valence edge.", "work_of_separation_J_per_m2": "The energy to part the interface into two relaxed slabs, with the film still strained.", "shortest_distance_across_A": "The shortest distance between an atom of the substrate and one of the film.", "interface_dipole_eV": "How far joining raises the film's levels against the substrate's, from where a common vacuum level puts them."}, "search": ["the learned potential PET-MAD, with D3's dispersion, relaxed 32 placings, and has a work of separation of 1.31 J/m² for this one", "MgH₂ ends, before relaxing and in one cell of its face, in H, Mg at 0.9 Å, H at 1.7 Å, H at 2.2 Å", "TiGa₃ ends, before relaxing and in one cell of its face, in TiGa₃, TiGa₃ at 2.3 Å"], "other_endings": [], "bonding": "shortest distance across 1.76 Å (Ga–H, the film's atom first); contacts within 1.17 times their covalent radii and 0.7 Å of both atoms' shortest: Ga–H 1.2 per nm² at 1.76 Å, Ti–H 6.2 per nm² at 1.77–1.89 Å, Ga–Mg 10.0 per nm² at 2.85–2.99 Å", "structure": {"cell_A": [[2.988, 4.468, 0.0], [-11.951, 8.935, 0.0], [0.0, 0.0, 46.08]], "symbols": "H Mg H H Mg H H Mg H H Mg H H Mg H H Mg H H Mg H H Mg H H Mg H H Mg H H Mg H H Mg H H Mg H H Mg H H Mg H H Mg H H Mg H H Mg H H Mg H H Mg H H Mg H H Mg H H Mg H H Mg H H Mg H H Mg H H Mg H H Mg H H Mg H H Mg H H Mg H H Mg H H Mg H H Mg H H Mg H H Mg H H Mg H H Mg H H Mg H H Mg H H Mg H H Mg H H Mg H H Mg H H Mg H H Mg H H Mg H H Mg H H Mg H H Mg H H Mg H H Mg H H Mg H H Mg H Ti Ga Ga Ga Ti Ga Ga Ga Ti Ga Ga Ga Ti Ga Ga Ga Ti Ga Ga Ga Ti Ga Ga Ga Ti Ga Ga Ga Ti Ga Ga Ga Ti Ga Ga Ga Ti Ga Ga Ga Ti Ga Ga Ga Ti Ga Ga Ga Ti Ga Ga Ga Ti Ga Ga Ga Ti Ga Ga Ga Ti Ga Ga Ga Ti Ga Ga Ga Ti Ga Ga Ga", "substrate_atoms": 162, "positions_from_the_learned_potential_A": [[-7.47, 9.59, 6.65], [-8.97, 9.04, 7.62], [-10.46, 7.96, 8.45], [-8.96, 10.23, 9.08], [-7.47, 11.17, 9.89], [-8.96, 12.04, 10.76], [-7.47, 9.81, 11.26], [-8.96, 8.94, 12.11], [-10.46, 8.06, 12.98], [-8.96, 10.3, 13.47], [-7.47, 11.17, 14.34], [-8.96, 12.04, 15.22], [-7.47, 9.81, 15.71], [-8.96, 8.94, 16.58], [-10.46, 8.06, 17.45], [-8.96, 10.3, 17.94], [-7.47, 11.17, 18.81], [-8.96, 12.04, 19.68], [-7.47, 9.81, 20.17], [-8.95, 8.94, 21.01], [-10.46, 8.12, 21.92], [-8.92, 10.32, 22.39], [-7.45, 11.25, 23.23], [-8.99, 12.02, 24.31], [-7.39, 9.89, 24.56], [-8.87, 9.05, 25.34], [-9.51, 7.76, 26.82], [-4.49, 5.13, 6.65], [-5.98, 4.57, 7.62], [-4.48, 7.96, 8.45], [-5.97, 5.76, 9.08], [-4.48, 6.7, 9.89], [-5.97, 7.57, 10.76], [-4.48, 5.34, 11.26], [-5.98, 4.47, 12.11], [-4.48, 8.06, 12.98], [-5.98, 5.83, 13.47], [-4.48, 6.7, 14.34], [-5.98, 7.57, 15.22], [-4.48, 5.34, 15.71], [-5.98, 4.47, 16.58], [-4.48, 8.06, 17.45], [-5.98, 5.83, 17.94], [-4.48, 6.7, 18.81], [-5.98, 7.57, 19.68], [-4.48, 5.34, 20.17], [-2.99, 8.94, 21.0], [-4.46, 8.09, 21.94], [-6.01, 5.86, 22.31], [-4.49, 6.65, 23.16], [-5.95, 7.51, 24.11], [-4.55, 5.07, 24.24], [-5.93, 4.48, 25.47], [-4.62, 7.92, 26.28], [-4.49, 9.59, 6.65], [-5.98, 9.04, 7.62], [-7.47, 7.96, 8.45], [-5.97, 10.23, 9.08], [-7.47, 6.7, 9.89], [-8.96, 7.57, 10.76], [-4.48, 9.81, 11.26], [-5.98, 8.94, 12.11], [-7.47, 8.06, 12.98], [-5.98, 10.3, 13.47], [-7.47, 6.7, 14.34], [-8.96, 7.57, 15.22], [-4.48, 9.81, 15.71], [-5.98, 8.94, 16.58], [-7.47, 8.06, 17.45], [-5.98, 10.3, 17.94], [-7.47, 6.7, 18.81], [-8.96, 7.57, 19.68], [-4.48, 9.81, 20.17], [-5.97, 8.94, 21.02], [-7.47, 8.09, 21.91], [-5.98, 10.3, 22.39], [-7.47, 6.7, 23.2], [-8.94, 7.6, 24.12], [-4.43, 9.81, 24.64], [-5.96, 8.93, 25.37], [-7.46, 8.01, 26.2], [-1.5, 5.13, 6.65], [-2.99, 4.57, 7.62], [-4.48, 3.49, 8.45], [-2.99, 5.76, 9.08], [-1.49, 6.7, 9.89], [-2.99, 7.57, 10.76], [-1.49, 5.34, 11.26], [-2.99, 4.47, 12.11], [-4.48, 3.6, 12.98], [-2.99, 5.83, 13.47], [-1.49, 6.7, 14.34], [-2.99, 7.57, 15.22], [-1.49, 5.34, 15.71], [-2.99, 4.47, 16.58], [-4.48, 3.6, 17.45], [-2.99, 5.83, 17.94], [-1.49, 6.7, 18.81], [-2.99, 7.57, 19.68], [-1.49, 5.34, 20.17], [-2.99, 4.47, 21.0], [-4.48, 3.63, 21.96], [-2.93, 5.82, 22.38], [-1.49, 6.72, 23.27], [-3.01, 7.36, 24.31], [-1.4, 5.24, 24.63], [-3.0, 4.63, 25.32], [-4.31, 5.44, 26.35], [-10.46, 9.59, 6.65], [-0.0, 0.1, 7.62], [1.49, 3.49, 8.45], [0.0, 1.29, 9.08], [-10.46, 11.17, 9.89], [0.0, 3.11, 10.76], [-10.46, 9.81, 11.26], [0.0, 0.0, 12.11], [1.49, 3.6, 12.98], [-0.0, 1.36, 13.47], [1.49, 2.23, 14.34], [-0.0, 3.11, 15.22], [-10.46, 9.81, 15.71], [0.0, 0.0, 16.58], [1.49, 3.6, 17.45], [-0.0, 1.36, 17.94], [1.49, 2.23, 18.81], [-0.0, 3.11, 19.68], [-10.46, 9.81, 20.17], [-8.96, 13.4, 20.98], [1.49, 3.62, 21.9], [0.01, 1.29, 22.38], [-10.43, 11.16, 23.17], [-0.03, 2.99, 23.99], [-10.4, 9.73, 24.51], [-0.03, 0.33, 25.4], [0.25, 2.12, 26.11], [1.49, 5.13, 6.65], [-0.0, 4.57, 7.62], [-1.5, 3.49, 8.45], [0.0, 5.76, 9.08], [-1.49, 2.23, 9.89], [-2.99, 3.11, 10.76], [1.49, 5.34, 11.26], [-0.0, 4.47, 12.11], [-1.49, 3.6, 12.98], [0.0, 5.83, 13.47], [-1.49, 2.23, 14.34], [-2.99, 3.11, 15.22], [1.49, 5.34, 15.71], [-0.0, 4.47, 16.58], [-1.49, 3.6, 17.45], [0.0, 5.83, 17.94], [-1.49, 2.23, 18.81], [-2.99, 3.11, 19.68], [1.49, 5.34, 20.17], [-0.01, 4.46, 21.0], [-1.51, 3.58, 21.9], [-0.05, 5.81, 22.37], [-1.53, 2.15, 23.15], [-2.94, 3.02, 24.27], [1.36, 5.2, 24.54], [-0.0, 4.13, 25.42], [-1.69, 2.0, 26.78], [-3.98, 8.54, 39.13], [-5.65, 6.44, 39.43], [-8.3, 6.61, 39.3], [-6.78, 8.98, 39.27], [-4.46, 5.47, 37.05], [-2.91, 7.66, 36.96], [-5.7, 8.05, 37.02], [-7.17, 5.84, 37.0], [-5.84, 9.85, 34.73], [-7.33, 7.61, 34.73], [-6.1, 5.01, 34.74], [-4.59, 7.24, 34.72], [-6.24, 6.8, 32.48], [-4.72, 9.02, 32.47], [-3.5, 6.41, 32.48], [-4.99, 4.17, 32.46], [-3.65, 8.16, 30.16], [-5.14, 5.92, 30.28], [-7.88, 6.37, 30.23], [-6.37, 8.58, 30.24], [-8.04, 8.1, 27.93], [-2.49, 7.19, 27.77], [-5.21, 7.66, 27.91], [-6.72, 5.58, 28.02], [0.01, 5.56, 39.13], [-1.66, 3.47, 39.43], [-4.32, 3.63, 39.3], [-2.79, 6.0, 39.27], [-0.48, 2.49, 37.05], [1.08, 4.69, 36.96], [-1.72, 5.07, 37.02], [-3.18, 2.86, 37.0], [-1.86, 6.87, 34.73], [-3.35, 4.64, 34.73], [-2.12, 2.03, 34.74], [-0.6, 4.26, 34.72], [-2.26, 3.79, 32.46], [-0.74, 6.0, 32.47], [0.47, 3.42, 32.44], [-1.0, 1.2, 32.44], [0.34, 5.19, 30.15], [-1.21, 3.0, 30.13], [-3.94, 3.31, 30.25], [-2.39, 5.56, 30.18], [-4.13, 5.03, 28.05], [1.49, 4.17, 27.83], [-1.34, 4.73, 27.91], [-2.86, 2.54, 27.92], [-7.96, 11.52, 39.13], [-9.63, 9.42, 39.43], [-0.34, 0.65, 39.3], [1.19, 3.02, 39.27], [-8.44, 8.45, 37.05], [-6.89, 10.64, 36.96], [-9.69, 11.03, 37.02], [-11.15, 8.81, 37.0], [2.12, 3.89, 34.73], [0.63, 1.66, 34.73], [-10.08, 7.98, 34.74], [-8.57, 10.22, 34.72], [-10.23, 9.76, 32.46], [-8.72, 11.98, 32.46], [-7.5, 9.4, 32.47], [-8.97, 7.17, 32.45], [-7.62, 11.19, 30.17], [-9.16, 8.99, 30.17], [0.06, 0.38, 30.22], [1.59, 2.6, 30.13], [-0.16, 2.07, 27.86], [-6.35, 10.18, 27.96], [-9.2, 10.64, 27.87], [-10.77, 8.46, 27.97]], "relaxed_positions_A": [[-7.47, 9.59, 6.65], [-8.97, 9.04, 7.62], [-10.46, 7.96, 8.45], [-8.96, 10.23, 9.08], [-7.47, 11.17, 9.89], [-8.96, 12.04, 10.76], [-7.47, 9.81, 11.26], [-8.96, 8.94, 12.11], [-10.46, 8.06, 12.98], [-8.96, 10.3, 13.47], [-7.47, 11.17, 14.34], [-8.96, 12.04, 15.22], [-7.47, 9.81, 15.71], [-8.96, 8.94, 16.58], [-10.46, 8.06, 17.45], [-8.96, 10.3, 17.94], [-7.47, 11.17, 18.81], [-8.96, 12.04, 19.68], [-7.47, 9.81, 20.17], [-8.95, 8.94, 21.05], [-10.46, 8.09, 21.92], [-8.94, 10.33, 22.41], [-7.44, 11.24, 23.29], [-8.97, 12.02, 24.34], [-7.37, 9.84, 24.56], [-8.87, 9.08, 25.42], [-9.57, 7.76, 26.84], [-4.49, 5.13, 6.65], [-5.98, 4.57, 7.62], [-4.48, 7.96, 8.45], [-5.97, 5.76, 9.08], [-4.48, 6.7, 9.89], [-5.97, 7.57, 10.76], [-4.48, 5.34, 11.26], [-5.98, 4.47, 12.11], [-4.48, 8.06, 12.98], [-5.98, 5.83, 13.47], [-4.48, 6.7, 14.34], [-5.98, 7.57, 15.22], [-4.48, 5.34, 15.71], [-5.98, 4.47, 16.58], [-4.48, 8.06, 17.45], [-5.98, 5.83, 17.94], [-4.48, 6.7, 18.81], [-5.98, 7.57, 19.68], [-4.48, 5.34, 20.17], [-2.99, 8.94, 21.05], [-4.46, 8.07, 21.95], [-6.0, 5.87, 22.34], [-4.47, 6.66, 23.25], [-5.94, 7.51, 24.17], [-4.51, 5.06, 24.3], [-5.92, 4.57, 25.57], [-4.58, 8.02, 26.39], [-4.49, 9.59, 6.65], [-5.98, 9.04, 7.62], [-7.47, 7.96, 8.45], [-5.97, 10.23, 9.08], [-7.47, 6.7, 9.89], [-8.96, 7.57, 10.76], [-4.48, 9.81, 11.26], [-5.98, 8.94, 12.11], [-7.47, 8.06, 12.98], [-5.98, 10.3, 13.47], [-7.47, 6.7, 14.34], [-8.96, 7.57, 15.22], [-4.48, 9.81, 15.71], [-5.98, 8.94, 16.58], [-7.47, 8.06, 17.45], [-5.98, 10.3, 17.94], [-7.47, 6.7, 18.81], [-8.96, 7.57, 19.68], [-4.48, 9.81, 20.17], [-5.97, 8.94, 21.05], [-7.46, 8.08, 21.92], [-5.97, 10.33, 22.38], [-7.46, 6.71, 23.28], [-8.94, 7.64, 24.11], [-4.47, 9.8, 24.65], [-5.98, 8.92, 25.5], [-7.52, 7.95, 26.21], [-1.5, 5.13, 6.65], [-2.99, 4.57, 7.62], [-4.48, 3.49, 8.45], [-2.99, 5.76, 9.08], [-1.49, 6.7, 9.89], [-2.99, 7.57, 10.76], [-1.49, 5.34, 11.26], [-2.99, 4.47, 12.11], [-4.48, 3.6, 12.98], [-2.99, 5.83, 13.47], [-1.49, 6.7, 14.34], [-2.99, 7.57, 15.22], [-1.49, 5.34, 15.71], [-2.99, 4.47, 16.58], [-4.48, 3.6, 17.45], [-2.99, 5.83, 17.94], [-1.49, 6.7, 18.81], [-2.99, 7.57, 19.68], [-1.49, 5.34, 20.17], [-2.99, 4.47, 21.05], [-4.47, 3.61, 21.96], [-2.93, 5.86, 22.38], [-1.49, 6.72, 23.35], [-3.0, 7.43, 24.33], [-1.41, 5.21, 24.66], [-2.99, 4.6, 25.49], [-4.28, 5.55, 26.44], [-10.46, 9.59, 6.65], [-0.0, 0.1, 7.62], [1.49, 3.49, 8.45], [0.0, 1.29, 9.08], [-10.46, 11.17, 9.89], [0.0, 3.11, 10.76], [-10.46, 9.81, 11.26], [0.0, 0.0, 12.11], [1.49, 3.6, 12.98], [0.0, 1.36, 13.47], [1.49, 2.23, 14.34], [0.0, 3.11, 15.22], [-10.46, 9.81, 15.71], [0.0, 0.0, 16.58], [1.49, 3.6, 17.45], [0.0, 1.36, 17.94], [1.49, 2.23, 18.81], [0.0, 3.11, 19.68], [-10.46, 9.81, 20.17], [-8.96, 13.4, 21.02], [1.5, 3.6, 21.91], [0.01, 1.32, 22.39], [-10.44, 11.17, 23.24], [-0.03, 3.03, 24.01], [-10.42, 9.73, 24.56], [-0.04, 0.32, 25.52], [0.21, 2.12, 26.17], [1.49, 5.13, 6.65], [-0.0, 4.57, 7.62], [-1.5, 3.49, 8.45], [0.0, 5.76, 9.08], [-1.49, 2.23, 9.89], [-2.99, 3.11, 10.76], [1.49, 5.34, 11.26], [0.0, 4.47, 12.11], [-1.49, 3.6, 12.98], [0.0, 5.83, 13.47], [-1.49, 2.23, 14.34], [-2.99, 3.11, 15.22], [1.49, 5.34, 15.71], [0.0, 4.47, 16.58], [-1.49, 3.6, 17.45], [0.0, 5.83, 17.94], [-1.49, 2.23, 18.81], [-2.99, 3.11, 19.68], [1.49, 5.34, 20.17], [-0.02, 4.46, 21.04], [-1.51, 3.56, 21.91], [-0.04, 5.82, 22.4], [-1.53, 2.16, 23.23], [-2.93, 3.01, 24.32], [1.37, 5.15, 24.57], [-0.01, 4.11, 25.53], [-1.72, 1.91, 26.88], [-3.98, 8.52, 39.23], [-5.65, 6.42, 39.53], [-8.31, 6.58, 39.4], [-6.78, 8.95, 39.37], [-4.47, 5.45, 37.14], [-2.91, 7.64, 37.05], [-5.71, 8.03, 37.11], [-7.17, 5.81, 37.1], [-5.85, 9.82, 34.82], [-7.34, 7.59, 34.82], [-6.11, 4.98, 34.83], [-4.59, 7.22, 34.82], [-6.26, 6.78, 32.57], [-4.74, 9.0, 32.55], [-3.52, 6.4, 32.57], [-5.01, 4.17, 32.55], [-3.68, 8.17, 30.2], [-5.17, 5.94, 30.35], [-7.92, 6.37, 30.31], [-6.41, 8.58, 30.31], [-8.09, 8.09, 27.96], [-2.49, 7.18, 27.84], [-5.25, 7.65, 28.01], [-6.76, 5.58, 28.1], [0.0, 5.54, 39.23], [-1.67, 3.44, 39.53], [-4.33, 3.6, 39.4], [-2.8, 5.97, 39.37], [-0.48, 2.47, 37.14], [1.07, 4.66, 37.05], [-1.72, 5.05, 37.11], [-3.19, 2.83, 37.1], [-1.86, 6.85, 34.82], [-3.36, 4.61, 34.82], [-2.12, 2.0, 34.83], [-0.61, 4.24, 34.82], [-2.28, 3.77, 32.56], [-0.76, 5.98, 32.55], [0.46, 3.4, 32.56], [-1.03, 1.2, 32.55], [0.31, 5.18, 30.21], [-1.23, 2.98, 30.23], [-3.98, 3.29, 30.34], [-2.44, 5.54, 30.29], [-4.16, 5.03, 28.12], [1.52, 4.15, 27.95], [-1.38, 4.72, 27.99], [-2.85, 2.56, 28.05], [-7.97, 11.5, 39.23], [-9.64, 9.4, 39.53], [-0.34, 0.63, 39.4], [1.18, 3.0, 39.37], [-8.45, 8.42, 37.14], [-6.9, 10.62, 37.05], [-9.69, 11.01, 37.11], [-11.16, 8.79, 37.1], [2.12, 3.87, 34.82], [0.63, 1.63, 34.82], [-10.09, 7.96, 34.83], [-8.58, 10.2, 34.82], [-10.24, 9.74, 32.56], [-8.73, 11.96, 32.55], [-7.51, 9.38, 32.56], [-8.99, 7.16, 32.54], [-7.65, 11.19, 30.24], [-9.15, 8.98, 30.26], [0.01, 0.37, 30.35], [1.54, 2.58, 30.27], [-0.18, 2.1, 27.92], [-6.43, 10.21, 28.01], [-9.23, 10.63, 27.94], [-10.76, 8.53, 28.12]], "largest_force_eV_per_A": 0.01}, "notes_on_the_results": {"warnings": ["The joined cell has rearranged, moving an atom of H in MgH₂ by 2.0 Å, and another search could end elsewhere.", "The crystals have begun to react or mix, and the values include that. These atoms have lost at least half of their shortest bonds to their own crystal, and are bonded to the other: 1 H of MgH₂ (from Mg to Ti) and 1 H of MgH₂ (from Mg to Ga)."]}, "run_times": ["structure search with the learned potential PET-MAD and D3 (234 atoms): 625 s on 16 vCPUs (AMD EPYC).", "r²SCAN+rVV10 potentials and edges of a bulk crystal in our DFT code (6 atoms): 4 s on 16 vCPUs (AMD EPYC).", "HSE06 band edges of a bulk crystal in our DFT code (6 atoms): 4 s on 16 vCPUs (AMD EPYC).", "r²SCAN+rVV10 relaxation of a slab in our DFT code, 3 runs (72 to 234 atoms): 55 to 1,746 s each on 16 vCPUs (Intel Xeon).", "r²SCAN+rVV10 single point of a slab in our DFT code, 3 runs (72 to 234 atoms): 64 to 300 s each on 16 vCPUs (AMD EPYC, Intel Xeon)."]}